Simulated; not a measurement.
{"material": "I4₁/amd Sn(110) on P4₂/mbc SeO₂(100)", "family": "metals on semiconductors and insulators", "design": {"substrate": "SeO2", "film": "Sn", "fit": 1}, "method": "One abrupt interface between two stoichiometric slabs in vacuum, at 0 K, with the film strained to the substrate. Indices are on the axes of each space group's standard setting. Each crystal was relaxed beforehand in r²SCAN+rVV10 in VASP. The learned potential PET-MAD ranked its faces and endings, and with D3 chose the arrangement, and but for magnetic metals and some other magnets set the film's thinning and inner displacements and each slab's far face, which DFT holds as they are. r²SCAN+rVV10 in our DFT code (PAW, 480 eV, dipole correction) relaxed up to 6 Å on each side of the interface, and the same atoms of each slab alone, for up to three pairs of endings. The values are those of the pair with the highest work of separation less the cost of its two cuts, which is the potential's less what the bare slabs gain in DFT. Band edges are those of the unstrained bulk crystals in HSE06, plus any spin–orbit shift from r²SCAN in VASP, lined up by the atoms' potentials in each slab's middle, and followed to the interface along any field there.", "check_against_measurements": {"summary": "The barriers were compared with published measurements on 249 pairs, whatever face was measured and with a pair's two barriers related by its measured gap, and were 0.45 eV off for electrons and 0.53 for holes (root mean square), with the largest misses on wide gaps. Their differences between two substrates under one metal beat predicting none, though for electrons only narrowly without the gaps of over 5 eV, but those between two metals on one substrate didn't: they were 0.44 eV off against 0.38, though 70% of those measured at 0.2 eV or more had the right sign. The works were compared with those of 62 pairs, mostly from liquid drops on ceramics or glass and then raised by 28% (the median by which the solid metals' calculated surface energies exceed their liquids' measured surface tensions), and were 0.76 J/m² too high on average, most of all on nitrides, SiC and diamond, and their differences were worse than predicting none (1.04 against 0.54 J/m²). The dipole is unchecked. Where two metals' barriers were calculated to differ by 0.65 eV or more, the measured difference was typically a third of that, so a ranking of metals is the calculation's, and may not hold in real contacts. The 25 electron barriers that were calculated at 0.6 eV or less, with 1.5 eV or more for holes, were 0.5 eV too low on average. About a fifth of the library was added after this comparison: most of its magnets, ordered alloys and semimetals, every crystal of over 24 atoms, and those with Pr, Nd or a noble gas. Eleven electron barriers with those metals, seven of them Cr's, were then 0.77 eV off, or 0.43 without Cr on BN, which was 2.2 eV too low. Three more were stopped unfinished.", "properties": {"electron barrier": {"bar": "missed, with an error in a change of substrate of 0.63 eV, against a bar of 0.40 and 1.31 for predicting no change", "least_change_taken_as_resolved": "0.65 eV"}, "hole barrier": {"bar": "missed, with an error in a change of substrate of 0.80 eV, against a bar of 0.40 and 1.71 for predicting no change", "least_change_taken_as_resolved": "0.8 eV"}}, "failed": {"a barrier's change between two metals on one substrate": "an error of 0.44 eV, against a bar of 0.40 and 0.38 for predicting no change", "work of separation": "an error in a change of 1.04 J/m², against a bar of 0.45 and 0.54 for predicting no change"}}, "known_limit": "Against measurements of liquid metals on crystals with a gap, this method's works of separation did worse than predicting no change. They are those of ideal, clean faces, and can be many times the measured ones, above all on diamond, SiC and nitrides.", "warnings": ["Nothing tests how far the two crystals would react in time, or whether this interface could be grown. Other faces, endings or oxygen contents can give very different values."], "caution": "Some of these results are doubtful; see the notes after them.", "substrate": {"formula": "SeO2", "space_group": "P4_2/mbc", "lattice_lengths_A": [8.244, 8.244, 5.059], "face": "(100)", "cells_in_the_ending": 1, "outer_planes_before_relaxing": "O, SeO₂ at 1.6 Å, SeO at 2.1 Å, SeO at 3.1 Å", "on_the_relaxed_bare_face": "each element's outermost atom lies at a depth of 0.0 Å for O and 1.6 Å for Se", "hse06_gap_eV": 5.02, "r2scan_rvv10_gap_without_spin_orbit_coupling_eV": 4.0, "spin_orbit_coupling_included": true, "bare_ionisation_energy_eV": 9.13, "bare_electron_affinity_eV": 4.11}, "film": {"formula": "Sn", "space_group": "I4_1/amd", "lattice_lengths_A": [5.836, 5.836, 3.185], "face": "(110)", "cells_in_the_ending": 1, "outer_planes_before_relaxing": "Sn, Sn at 2.1 Å", "note": "The lattice lengths are the unstrained crystal's, and the bare levels the strained film's.", "bare_work_function_eV": 4.48}, "fit": "9 cells of Sn(110) on 3 of SeO₂(100), with [001] along [01-1], in 125.1 Å² and 234 atoms; the film is strained by +4.5% and +1.1% in the plane and −2.0% along its normal", "values": {"electron_barrier_eV": 1.84, "hole_barrier_eV": 3.18, "work_of_separation_J_per_m2": 0.73, "shortest_distance_across_A": 2.21, "interface_dipole_eV": -1.47}, "standard_errors": {}, "definitions": {"electron_barrier_eV": "The substrate's conduction edge less the Fermi level.", "hole_barrier_eV": "The Fermi level less the substrate's valence edge.", "work_of_separation_J_per_m2": "The energy to part the interface into two relaxed slabs, with the film still strained.", "shortest_distance_across_A": "The shortest distance between an atom of the substrate and one of the film.", "interface_dipole_eV": "How far joining raises the film's levels against the substrate's, from where a common vacuum level puts them."}, "search": ["the learned potential PET-MAD, with D3's dispersion, relaxed 32 placings, and has a work of separation of 0.58 J/m² for this one", "SeO₂ ends, before relaxing and in one cell of its face, in O, SeO₂ at 1.6 Å, SeO at 2.1 Å, SeO at 3.1 Å", "Sn ends, before relaxing and in one cell of its face, in Sn, Sn at 2.1 Å"], "other_endings": [], "bonding": "shortest distance across 2.21 Å (Sn–O, the film's atom first); contacts within 1.17 times their covalent radii and 0.7 Å of both atoms' shortest: Sn–O 4.0 per nm² at 2.21–2.36 Å, Sn–Se 1.6 per nm² at 2.72–2.96 Å", "structure": {"cell_A": [[5.059, 8.244, 0.0], [-10.118, 8.244, 0.0], [0.0, 0.0, 48.0]], "symbols": "O Se O O O Se Se O O O Se O O Se O O O Se Se O O O Se O O Se O O O Se Se O O O Se O O Se O O O Se Se O O O Se O O Se O O O Se Se O O O Se O O Se O O O Se Se O O O Se O O Se O O O Se Se O O O Se O O Se O O O Se Se O O O Se O O Se O O O Se Se O O O Se O O Se O O O Se Se O O O Se O O Se O O O Se Se O O O Se O O Se O O O Se Se O O O Se O O Se O O O Se Se O O O Se O O Se O O O Se Se O O O Se O O Se O O O Se Se O O O Se O Sn Sn Sn Sn Sn Sn Sn Sn Sn Sn Sn Sn Sn Sn Sn Sn Sn Sn Sn Sn Sn Sn Sn Sn Sn Sn Sn Sn Sn Sn Sn Sn Sn Sn Sn Sn Sn Sn Sn Sn Sn Sn Sn Sn Sn Sn Sn Sn Sn Sn Sn Sn Sn Sn", "substrate_atoms": 180, "positions_from_the_learned_potential_A": [[-5.07, 10.77, 7.41], [-5.07, 10.55, 8.98], [-3.81, 9.2, 9.17], [-1.26, 9.2, 9.18], [-2.52, 11.93, 9.34], [-2.53, 13.51, 9.7], [-2.54, 9.31, 10.41], [-7.61, 7.72, 10.87], [-6.31, 5.26, 10.96], [-3.85, 13.48, 10.91], [-5.07, 14.83, 11.09], [-5.06, 9.71, 11.75], [-5.05, 15.0, 12.7], [-5.06, 9.97, 13.36], [-3.79, 11.26, 13.42], [-1.27, 11.26, 13.42], [-2.53, 8.75, 13.71], [-7.59, 7.13, 13.99], [-2.53, 11.25, 14.71], [-2.53, 12.87, 14.99], [-6.32, 7.11, 15.28], [-3.79, 15.36, 15.28], [-5.06, 14.07, 15.3], [-5.06, 10.95, 15.91], [-5.06, 13.78, 16.91], [-5.06, 10.66, 17.53], [-3.79, 9.37, 17.54], [-1.26, 9.37, 17.54], [-2.53, 11.86, 17.83], [-2.53, 13.48, 18.11], [-2.53, 9.36, 18.83], [-7.59, 7.74, 19.12], [-6.32, 5.25, 19.4], [-3.79, 13.5, 19.4], [-5.06, 14.79, 19.42], [-5.06, 9.66, 20.03], [-5.06, 15.07, 21.04], [-5.06, 9.95, 21.65], [-3.79, 11.24, 21.66], [-1.26, 11.24, 21.66], [-2.53, 8.75, 21.95], [-7.59, 7.13, 22.24], [-2.53, 11.25, 22.95], [-2.53, 12.85, 23.3], [-6.33, 7.12, 23.57], [-3.79, 15.36, 23.57], [-5.06, 14.11, 23.55], [-5.08, 10.76, 24.4], [-5.06, 13.79, 25.18], [-5.1, 10.72, 26.01], [-3.94, 9.33, 26.32], [-1.38, 9.42, 26.01], [-2.67, 11.95, 26.17], [-2.65, 13.57, 26.34], [-2.52, 9.43, 27.41], [-7.47, 8.19, 28.29], [-6.43, 5.39, 27.66], [-3.85, 13.72, 27.71], [-5.21, 14.89, 27.63], [-5.16, 15.26, 29.24], [-0.02, 2.52, 7.41], [-0.01, 2.3, 8.98], [-8.87, 9.2, 9.17], [-6.32, 9.2, 9.18], [-7.58, 11.93, 9.34], [2.53, 5.26, 9.7], [-7.6, 9.31, 10.41], [2.51, 7.72, 10.87], [-6.31, 13.5, 10.96], [1.21, 5.24, 10.91], [-0.01, 6.59, 11.09], [-0.0, 1.47, 11.75], [0.01, 6.76, 12.7], [-0.0, 1.72, 13.36], [1.27, 3.01, 13.42], [-6.33, 11.26, 13.42], [-7.59, 8.75, 13.71], [2.53, 7.13, 13.99], [-7.59, 11.25, 14.71], [2.53, 4.62, 14.99], [3.79, 7.11, 15.28], [1.26, 7.11, 15.28], [-0.0, 5.82, 15.3], [-0.0, 2.7, 15.91], [0.0, 5.54, 16.91], [-0.0, 2.42, 17.53], [-8.85, 9.37, 17.54], [-6.32, 9.37, 17.54], [-7.59, 11.86, 17.83], [2.53, 5.24, 18.11], [-7.59, 9.36, 18.83], [2.53, 7.74, 19.12], [-6.32, 13.5, 19.4], [1.26, 5.25, 19.4], [-0.0, 6.54, 19.42], [-0.0, 1.42, 20.03], [-0.0, 6.83, 21.04], [0.0, 1.7, 21.65], [1.26, 2.99, 21.66], [-6.32, 11.24, 21.66], [-7.59, 8.75, 21.95], [2.53, 7.13, 22.24], [-7.59, 11.25, 22.95], [2.53, 4.61, 23.29], [3.79, 7.12, 23.57], [1.27, 7.12, 23.56], [0.0, 5.86, 23.53], [0.1, 2.44, 24.43], [0.0, 5.51, 25.15], [-0.09, 2.45, 26.02], [-9.0, 9.35, 26.61], [-6.43, 9.45, 26.28], [-7.62, 11.91, 26.07], [2.46, 5.26, 26.32], [-7.59, 9.7, 27.6], [2.45, 7.89, 27.85], [-6.41, 13.56, 27.66], [1.19, 5.22, 27.63], [-0.12, 6.45, 27.63], [-0.13, 6.63, 29.29], [-0.02, 10.77, 7.41], [-0.01, 10.55, 8.98], [1.25, 9.2, 9.17], [3.79, 9.2, 9.18], [-2.52, 3.68, 9.34], [-2.53, 5.26, 9.7], [2.52, 9.31, 10.41], [-2.55, 7.72, 10.87], [-1.25, 5.26, 10.96], [-3.85, 5.24, 10.91], [-5.07, 6.59, 11.09], [-0.0, 9.71, 11.75], [-5.05, 6.76, 12.7], [-0.0, 9.97, 13.36], [1.27, 11.26, 13.42], [-1.27, 3.02, 13.42], [2.53, 8.75, 13.71], [-2.53, 7.13, 13.99], [-2.53, 3.01, 14.71], [-2.53, 4.62, 14.99], [-1.26, 7.11, 15.28], [-3.79, 7.11, 15.28], [-5.06, 5.82, 15.3], [0.0, 10.95, 15.91], [-5.06, 5.54, 16.91], [-0.0, 10.66, 17.53], [1.26, 9.37, 17.54], [-1.26, 1.13, 17.54], [-2.53, 3.62, 17.83], [-2.53, 5.24, 18.11], [2.53, 9.36, 18.83], [-2.53, 7.74, 19.12], [-1.26, 5.25, 19.4], [-3.79, 5.25, 19.4], [-5.06, 6.54, 19.42], [-0.0, 9.66, 20.03], [-5.06, 6.83, 21.04], [-0.0, 9.95, 21.65], [1.26, 11.24, 21.66], [-1.26, 2.99, 21.66], [2.53, 8.75, 21.95], [-2.53, 7.13, 22.24], [-2.53, 3.01, 22.95], [-2.53, 4.61, 23.29], [-1.27, 7.12, 23.57], [-3.79, 7.11, 23.57], [-5.06, 5.86, 23.54], [-0.01, 10.85, 24.31], [-5.06, 5.53, 25.16], [-0.08, 10.69, 25.91], [1.12, 9.31, 26.18], [-1.34, 1.14, 26.15], [-2.69, 3.62, 26.03], [-2.65, 5.23, 26.23], [2.41, 9.46, 27.39], [-2.45, 7.84, 27.78], [-1.36, 5.19, 27.54], [-3.88, 5.32, 27.59], [-5.12, 6.61, 27.58], [-5.03, 6.94, 29.21], [-5.7, 5.81, 40.59], [-7.14, 7.61, 38.69], [-4.88, 7.16, 36.59], [-7.64, 6.47, 34.43], [-5.23, 5.61, 32.48], [-6.55, 8.02, 30.46], [2.17, 10.39, 40.59], [-4.33, 3.95, 38.69], [-2.07, 3.49, 36.59], [0.1, 11.05, 34.61], [2.28, 10.38, 32.62], [-3.35, 4.17, 30.4], [-2.32, 11.3, 40.59], [-3.76, 13.11, 38.69], [-1.51, 12.65, 36.59], [-4.3, 11.98, 34.58], [-2.15, 11.08, 32.42], [-2.89, 13.66, 31.0], [-5.13, 14.97, 40.59], [3.54, 8.53, 38.69], [-9.38, 8.07, 36.59], [2.95, 7.37, 34.63], [-5.06, 14.74, 32.68], [3.42, 7.92, 30.65], [0.49, 7.64, 40.59], [-0.95, 9.44, 38.69], [1.3, 8.99, 36.59], [-1.62, 8.29, 34.52], [0.59, 7.77, 32.53], [-0.25, 9.89, 30.5], [-4.01, 8.55, 40.59], [-5.45, 10.36, 38.69], [-3.19, 9.9, 36.59], [-6.17, 9.19, 34.51], [-4.05, 8.52, 32.55], [-4.85, 10.53, 30.44], [-6.82, 12.22, 40.59], [1.86, 5.78, 38.69], [-6.01, 13.57, 36.59], [1.37, 4.62, 34.5], [-6.56, 11.76, 32.51], [1.62, 5.33, 30.98], [-1.2, 4.89, 40.59], [-2.64, 6.69, 38.69], [-0.38, 6.24, 36.59], [-3.19, 5.55, 34.7], [-1.06, 4.9, 32.58], [-1.93, 7.18, 30.63], [-8.51, 9.47, 40.59], [0.17, 3.03, 38.69], [-7.69, 10.82, 36.59], [-0.39, 1.88, 34.65], [-8.77, 9.43, 32.35], [-0.52, 2.72, 30.4]], "relaxed_positions_A": [[-5.07, 10.77, 7.41], [-5.07, 10.55, 8.98], [-3.81, 9.2, 9.17], [-1.26, 9.2, 9.18], [-2.52, 11.93, 9.34], [-2.53, 13.51, 9.7], [-2.54, 9.31, 10.41], [-7.61, 7.72, 10.87], [-6.31, 5.26, 10.96], [-3.85, 13.48, 10.91], [-5.07, 14.83, 11.09], [-5.06, 9.71, 11.75], [-5.05, 15.0, 12.7], [-5.06, 9.97, 13.36], [-3.79, 11.26, 13.42], [-1.27, 11.26, 13.42], [-2.53, 8.75, 13.71], [-7.59, 7.13, 13.99], [-2.53, 11.25, 14.71], [-2.53, 12.87, 14.99], [-6.32, 7.11, 15.28], [-3.79, 15.36, 15.28], [-5.06, 14.07, 15.3], [-5.06, 10.95, 15.91], [-5.06, 13.78, 16.91], [-5.06, 10.66, 17.53], [-3.79, 9.37, 17.54], [-1.26, 9.37, 17.54], [-2.53, 11.86, 17.83], [-2.53, 13.48, 18.11], [-2.53, 9.36, 18.83], [-7.59, 7.74, 19.12], [-6.32, 5.25, 19.4], [-3.79, 13.5, 19.4], [-5.06, 14.79, 19.42], [-5.06, 9.66, 20.03], [-5.06, 15.07, 21.04], [-5.06, 9.95, 21.65], [-3.79, 11.24, 21.66], [-1.26, 11.24, 21.66], [-2.53, 8.75, 21.95], [-7.59, 7.13, 22.24], [-2.53, 11.25, 22.95], [-2.53, 12.86, 23.25], [-6.32, 7.12, 23.52], [-3.8, 15.35, 23.53], [-5.06, 14.06, 23.55], [-4.89, 10.78, 24.17], [-5.06, 13.79, 25.16], [-4.95, 10.45, 25.79], [-4.15, 9.08, 26.13], [-1.41, 9.28, 25.42], [-2.61, 11.95, 26.22], [-2.64, 13.54, 26.44], [-2.29, 9.59, 28.49], [-7.54, 7.93, 27.66], [-6.4, 5.42, 27.74], [-3.91, 13.61, 27.75], [-5.16, 14.87, 27.63], [-5.18, 15.22, 29.26], [-0.02, 2.52, 7.41], [-0.01, 2.3, 8.98], [-8.87, 9.2, 9.17], [-6.32, 9.2, 9.18], [-7.58, 11.93, 9.34], [2.53, 5.26, 9.7], [-7.6, 9.31, 10.41], [2.51, 7.72, 10.87], [-6.31, 13.5, 10.96], [1.21, 5.24, 10.91], [-0.01, 6.59, 11.09], [-0.0, 1.47, 11.75], [0.01, 6.76, 12.7], [-0.0, 1.72, 13.36], [1.27, 3.01, 13.42], [-6.33, 11.26, 13.42], [-7.59, 8.75, 13.71], [2.53, 7.13, 13.99], [-7.59, 11.25, 14.71], [2.53, 4.62, 14.99], [3.79, 7.11, 15.28], [1.26, 7.11, 15.28], [0.0, 5.82, 15.3], [0.0, 2.7, 15.91], [0.0, 5.54, 16.91], [0.0, 2.42, 17.53], [-8.85, 9.37, 17.54], [-6.32, 9.37, 17.54], [-7.59, 11.86, 17.83], [2.53, 5.24, 18.11], [-7.59, 9.36, 18.83], [2.53, 7.74, 19.12], [-6.32, 13.5, 19.4], [1.26, 5.25, 19.4], [0.0, 6.54, 19.42], [0.0, 1.42, 20.03], [0.0, 6.83, 21.04], [0.0, 1.7, 21.65], [1.26, 2.99, 21.66], [-6.32, 11.24, 21.66], [-7.59, 8.75, 21.95], [2.53, 7.13, 22.24], [-7.59, 11.25, 22.95], [2.53, 4.61, 23.25], [3.79, 7.11, 23.53], [1.26, 7.12, 23.52], [0.0, 5.83, 23.53], [0.17, 2.64, 24.27], [-0.01, 5.58, 25.15], [-0.1, 2.6, 25.87], [-9.24, 9.44, 26.51], [-6.76, 9.54, 25.71], [-7.9, 12.06, 26.18], [2.34, 5.42, 26.34], [-7.58, 9.52, 27.21], [2.87, 8.17, 27.88], [-6.46, 13.64, 27.63], [1.17, 5.69, 27.66], [-0.29, 6.83, 27.67], [-0.14, 6.89, 29.34], [-0.02, 10.77, 7.41], [-0.01, 10.55, 8.98], [1.25, 9.2, 9.17], [3.79, 9.2, 9.18], [-2.52, 3.68, 9.34], [-2.53, 5.26, 9.7], [2.52, 9.31, 10.41], [-2.55, 7.72, 10.87], [-1.25, 5.26, 10.96], [-3.85, 5.24, 10.91], [-5.07, 6.59, 11.09], [-0.0, 9.71, 11.75], [-5.05, 6.76, 12.7], [-0.0, 9.97, 13.36], [1.27, 11.26, 13.42], [-1.27, 3.02, 13.42], [2.53, 8.75, 13.71], [-2.53, 7.13, 13.99], [-2.53, 3.01, 14.71], [-2.53, 4.62, 14.99], [-1.26, 7.11, 15.28], [-3.79, 7.11, 15.28], [-5.06, 5.82, 15.3], [0.0, 10.95, 15.91], [-5.06, 5.54, 16.91], [0.0, 10.66, 17.53], [1.26, 9.37, 17.54], [-1.26, 1.13, 17.54], [-2.53, 3.62, 17.83], [-2.53, 5.24, 18.11], [2.53, 9.36, 18.83], [-2.53, 7.74, 19.12], [-1.26, 5.25, 19.4], [-3.79, 5.25, 19.4], [-5.06, 6.54, 19.42], [0.0, 9.66, 20.03], [-5.06, 6.83, 21.04], [0.0, 9.95, 21.65], [1.26, 11.24, 21.66], [-1.26, 2.99, 21.66], [2.53, 8.75, 21.95], [-2.53, 7.13, 22.24], [-2.53, 3.01, 22.95], [-2.5, 4.62, 23.23], [-1.26, 7.1, 23.51], [-3.79, 7.11, 23.53], [-5.06, 5.84, 23.54], [0.16, 10.94, 24.15], [-5.07, 5.58, 25.16], [-0.36, 10.48, 25.66], [1.15, 9.08, 26.24], [-1.46, 1.42, 25.8], [-2.69, 3.83, 26.02], [-2.69, 5.43, 26.22], [2.43, 9.64, 27.18], [-2.33, 7.81, 28.19], [-1.37, 5.42, 27.54], [-3.87, 5.57, 27.57], [-5.25, 6.77, 27.55], [-5.0, 7.15, 29.16], [-5.67, 5.82, 40.51], [-7.11, 7.62, 38.61], [-4.85, 7.17, 36.51], [-7.9, 6.36, 34.46], [-4.99, 5.41, 32.41], [-6.88, 9.07, 31.49], [2.2, 10.4, 40.51], [-4.3, 3.96, 38.61], [-2.04, 3.5, 36.51], [-0.23, 10.99, 34.47], [2.03, 10.16, 32.85], [-3.52, 3.62, 30.42], [-2.29, 11.32, 40.51], [-3.74, 13.12, 38.61], [-1.48, 12.66, 36.51], [-4.54, 11.67, 34.45], [-2.38, 11.45, 32.38], [-2.62, 14.33, 31.38], [-5.11, 14.98, 40.51], [3.57, 8.54, 38.61], [-9.35, 8.08, 36.51], [2.69, 7.21, 34.55], [-5.32, 14.79, 32.6], [3.22, 8.03, 30.22], [0.52, 7.65, 40.51], [-0.92, 9.46, 38.61], [1.33, 9.0, 36.51], [-1.66, 8.15, 34.5], [0.4, 7.57, 32.54], [-0.64, 9.77, 30.65], [-3.98, 8.57, 40.51], [-5.42, 10.37, 38.61], [-3.16, 9.92, 36.51], [-6.2, 8.95, 34.4], [-3.86, 8.39, 32.49], [-4.42, 10.51, 30.32], [-6.79, 12.23, 40.51], [1.89, 5.79, 38.61], [-5.98, 13.58, 36.51], [1.3, 4.45, 34.37], [-6.65, 12.06, 32.38], [1.3, 5.52, 30.56], [-1.17, 4.9, 40.51], [-2.61, 6.71, 38.61], [-0.35, 6.25, 36.51], [-3.22, 5.46, 34.67], [-1.08, 4.58, 32.58], [-2.96, 6.72, 30.0], [-8.48, 9.48, 40.51], [0.2, 3.04, 38.61], [-7.66, 10.83, 36.51], [-0.58, 1.79, 34.54], [-9.72, 9.51, 31.89], [-0.56, 3.13, 29.84]], "largest_force_eV_per_A": 0.147}, "notes_on_the_results": {"warnings": ["The joined cell has rearranged, moving an atom of Se in SeO₂ by 1.5 Å and an atom of Sn in Sn by 1.9 Å, and another search could end elsewhere.", "The crystals have begun to react or mix, and the values include that. These atoms have lost at least half of their shortest bonds to their own crystal, and are bonded to the other: 1 Se of SeO₂ (from O to Sn).", "In the joined cell, through much of the slab of Sn, some distances between neighbours have changed by about 0.3 Å beyond any strain, so it may no longer have the structure that is named."]}, "run_times": ["structure search with the learned potential PET-MAD and D3 (234 atoms): 978 s on 16 vCPUs (AMD EPYC).", "r²SCAN+rVV10 potentials and edges of a bulk crystal in our DFT code (24 atoms): 6 s on 16 vCPUs (AMD EPYC).", "HSE06 band edges of a bulk crystal in our DFT code (24 atoms): 14 s on 16 vCPUs (AMD EPYC).", "r²SCAN+rVV10 relaxation of a slab in our DFT code, 5 runs (54 to 234 atoms): 108 to 3,744 s each on 16 vCPUs (Intel Xeon).", "r²SCAN+rVV10 single point of a slab in our DFT code (234 atoms): 644 s on 60 vCPUs (Intel Xeon).", "r²SCAN+rVV10 single point of a slab in our DFT code, 2 runs (54 to 180 atoms): 106 to 385 s each on 16 vCPUs (Intel Xeon)."]}